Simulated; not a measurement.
{"reaction": "Ir(acac)(CO) + PH3 → IrH(acac)(PH2)(CO)", "what": "Oxidative addition in the gas: the metal inserts into the P–H bond of PH3.", "abbreviations": {"acac": "acetylacetonate, C5H7O2"}, "about": "One reaction of two uncharged molecules in the gas. The first is a precursor for atomic layer or chemical vapour deposition, a fragment of one or the product of its earlier exchanges, and the other a co-reactant, etchant, by-product or radical that it may meet. Such reactions run where doses overlap, and are only analogues of those on a surface. The reaction was listed by rule, so the same pair may react faster in another way, and its molecules may never have been made. Each is taken as a monomer, though some, such as BH3 and many of Al's, dimerise. Formulas show which atoms are joined, and no multiple bonds.", "method": {"program": "PySCF 2.15.1, in Gaussian basis sets with density fitting. Elements beyond Kr have scalar-relativistic core potentials, and lighter ones no relativity.", "search": "The learned potential OrbMol-v2 searched each molecule's shapes, conformers and spins. It sought the path from random guesses with the bonds half made, and by drawing the free molecules together, and followed each saddle down on both sides. Isomers of one complex are taken to interconvert freely.", "structures": "The lowest few forms of each molecule and the lowest path's saddles were relaxed in ωB97X-D3(BJ), in def2-TZVP with def2-SVP on C and H. So were that path's intermediates, and the reactants' complex and the deepest one where the potential binds them by over 34 kJ/mol, in one whole spin. That functional also gave the harmonic vibrations (by finite differences), the dipoles, the Mayer bond orders and the Hirshfeld charges, whose free atoms are spherical, spin-restricted Hartree–Fock ones.", "energies": "Single points on those structures in def2-TZVPD, with no counterpoise correction. ωB97M-V is the main method, and each molecule has the spin that is lowest in it. Open shells are unrestricted, and so is a singlet saddle, pair's complex or molecule with a partly filled d shell, where ωB97X-D3(BJ) finds that lower. Those states were tested for stability only in that functional, from which the others start. The d⁰ molecules of Cr, Ru and Os were tested too, unless a doubt says otherwise, but are taken as open shells only where all four functionals prefer that by 8 kJ/mol or more, since exact exchange favours it. Other singlet molecules are restricted and untested. r²SCAN has no exact exchange, and usually puts barriers too low. Spin–orbit coupling is left out, but for the levels of free O, OH and halogen atoms, which are from separate first-order PBE0 runs in our DFT code.", "thermal_terms": "Ideal gases at 1 bar, of rigid rotors with unscaled harmonic vibrations, each in one conformer. The entropy of modes under about 100 cm⁻¹ is damped by Grimme's formula. All the methods share these terms.", "rates": "Transition-state theory from the free reactants over each saddle, with Eckart's tunnelling. That is in series with their meeting, as hard spheres 5 Å across, and with the products' parting, by detailed balance with such a meeting (or for a single product, with its falling apart at kT/h). They're forward rates, in the limit of high pressure, with any complex in a steady state. An error of 10 kJ/mol changes one eightfold at 300 °C. The shared entropies' error can be tenfold too, and isn't in the spread."}, "known_errors": ["Against measurements on small molecules, ωB97M-V missed three of our five marks. Its reaction enthalpies are off by 7 kJ/mol on average (8%) in 27 cases with no transition metal, which passed, and by 20 (24%) in 14 with one, which missed. Its 16 rates of abstraction are off threefold on average, which passed. Its 12 other rates are off twentyfold, and their changes between like cases by 106%, which missed. The worst are its only two of transition metals: Ti(NMe2)4 with NH3 is ten million times too slow, for no known reason, and Fe(CO)4 with H2, which changes spin, 20,000 times too fast. Its 20 activation energies are off by 7 kJ/mol (42%), which missed. In that order CCSD(T), which lacks that Ti case, is off by 6%, 16%, elevenfold, eightfold and 21%. Four more cases have no calculated rate. Nearly all the rates are of silanes and germanes, and none is of Mo, W, Ru, Rh or Ir, nor of an exchange between centres, a silylation, an addition to an oxo or a transfer of O.", "In 47 random cases with a rate, most of them small, a separate search from other random starts gave one over ten times higher in 1 (2%), by 300,000 times, and over ten times lower in 2.", "DFT refines only the potential's lowest saddle for a stage, unless that fails. "], "molecules": {"Ir(acac)(CO)": {"spin": "singlet", "charges_e": ["Ir +0.11"], "dipole_D": 4.44, "symmetry_number": 1}, "PH3": {"spin": "singlet", "reacting_bonds": ["P–H 1.42 Å, order 0.98"], "charges_e": ["P +0.02"], "dipole_D": 0.72, "symmetry_number": 3}, "IrH(acac)(PH2)(CO)": {"spin": "singlet", "reacting_bonds": ["Ir–P 2.31 Å, order 1.05", "Ir–H 1.55 Å, order 0.84"], "charges_e": ["Ir +0.14"], "dipole_D": 4.27, "symmetry_number": 1}}, "the_parted_bond_in_the_product": "P–H 2.22 Å, order 0.15", "reaction_enthalpy_at_298_K_kJ_mol": {"ωB97M-V": -200.3, "PW6B95-D3(BJ)": -195.9, "PBE0-D3(BJ)": -211.5, "r²SCAN-D4": -216.7, "range": "20.8 kJ/mol, 10% of their mean size", "signs": "agree"}, "of_which_zero_point_kJ_mol": 7.6, "reaction_entropy_at_298_K_J_mol_K": -147.4, "ωB97M-V_reaction_free_energy_at_1_bar_kJ_mol": {"100 °C": -144.8, "200 °C": -129.7, "300 °C": -114.7, "400 °C": -99.8}, "paths": [{"whole_spin": "singlet", "tries": 80, "path": "The lowest found. A lower one may exist.", "stages": [{"no_barrier": "On the potential the free reactants can fall together into the product with no barrier. ωB97X-D3(BJ) single points at 21 places on that approach, from +3 to -224 kJ/mol over those molecules in their lowest spins, show none over 4 kJ/mol, though one between two of them wouldn't show, and that functional and basis tend to bind more than ωB97M-V does."}], "lowest_complexes_found": [{"what": "the reactants' complex", "enthalpy_over_the_free_reactants_at_298_K_kJ_mol": {"ωB97M-V": -240.4, "PW6B95-D3(BJ)": -241.8, "PBE0-D3(BJ)": -255.7, "r²SCAN-D4": -255.6, "range": "15.3 kJ/mol, 6% of their mean size", "signs": "agree"}, "entropy_at_298_K_J_mol_K": -157.3, "parting": ["P–H 1.41 Å, order 0.94"], "forming": ["Ir–P 2.20 Å, order 1.22", "Ir–H 3.07 Å, order 0.00"], "charge_on_the_first_reactants_atoms_e": -0.22}]}], "rates": {"no_saddle": "The methods enter only by the reaction's free energy, so their agreement says nothing of the rate's error.", "°C": [100, 200, 300, 400], "log10_rate_constant_cm3_per_molecule_and_s": {"hard spheres": [-9.4, -9.3, -9.3, -9.3]}, "ωB97M-V_log10_chance_per_collision": [0.0, 0.0, 0.0, 0.0], "ωB97M-V_limited_at_300_°C_by": "the reactants' meeting, so this is only a ceiling, and the need to line up can make the real rate far lower"}, "doubts": ["A single product has to lose its energy in collisions, so at a reactor's low pressure the rate can be far lower, or the product may fall apart in another way."], "run_times": ["search over shapes, conformers and spins, with the learned potential OrbMol-v2, 3 runs (4 to 21 atoms): 14 to 175 s each on 4 vCPUs (AMD EPYC, Intel Xeon).", "ωB97X-D3(BJ) relaxations and vibrations, and single points in four functionals, in PySCF (17 atoms): 4,318 s on 8 vCPUs (AMD EPYC).", "ωB97X-D3(BJ) relaxations and vibrations, and single points in four functionals, in PySCF (4 atoms): 21 s on 4 vCPUs (AMD EPYC).", "ωB97X-D3(BJ) relaxations and vibrations, and single points in four functionals, in PySCF (21 atoms): 2,756 s on 16 vCPUs (Intel Xeon).", "search for a reaction's path, with the learned potential OrbMol-v2 (21 atoms): 505 s on 16 vCPUs (AMD EPYC).", "ωB97X-D3(BJ) single points along a path, in PySCF (21 atoms): 1,044 s on 16 vCPUs (AMD EPYC).", "ωB97X-D3(BJ) relaxation of a complex, its vibrations, and single points in four functionals, in PySCF (21 atoms): 1,998 s on 16 vCPUs (AMD EPYC)."]}